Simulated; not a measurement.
{"reaction": "Ta(CH3)2(OH)Cl2 + H2O → Ta(CH3)(OH)2Cl2 + CH4", "what": "Protolysis in the gas: the OH of H2O takes the place of CH3 on Ta, and that leaves with its H.", "about": "One reaction of two uncharged molecules in the gas. The first is a precursor for atomic layer or chemical vapour deposition, a fragment of one or the product of its earlier exchanges, and the other a co-reactant, etchant, by-product or radical that it may meet. Such reactions run where doses overlap, and are only analogues of those on a surface. The reaction was listed by rule, so the same pair may react faster in another way, and its molecules may never have been made. Each is taken as a monomer, though some, such as BH3 and many of Al's, dimerise. Formulas show which atoms are joined, and no multiple bonds.", "method": {"program": "PySCF 2.15.1, in Gaussian basis sets with density fitting. Elements beyond Kr have scalar-relativistic core potentials, and lighter ones no relativity.", "search": "The learned potential OrbMol-v2 searched each molecule's shapes, conformers and spins. It sought the path from random guesses with the bonds half made, and by drawing the free molecules together, and followed each saddle down on both sides. Isomers of one complex are taken to interconvert freely.", "structures": "The lowest few forms of each molecule and the lowest path's saddles were relaxed in ωB97X-D3(BJ), in def2-TZVP with def2-SVP on C and H. So were that path's intermediates, and the reactants' complex and the deepest one where the potential binds them by over 34 kJ/mol, in one whole spin. That functional also gave the harmonic vibrations (by finite differences), the dipoles, the Mayer bond orders and the Hirshfeld charges, whose free atoms are spherical, spin-restricted Hartree–Fock ones.", "energies": "Single points on those structures in def2-TZVPD, with no counterpoise correction. ωB97M-V is the main method, and each molecule has the spin that is lowest in it. Open shells are unrestricted, and so is a singlet saddle, pair's complex or molecule with a partly filled d shell, where ωB97X-D3(BJ) finds that lower. Those states were tested for stability only in that functional, from which the others start. The d⁰ molecules of Cr, Ru and Os were tested too, unless a doubt says otherwise, but are taken as open shells only where all four functionals prefer that by 8 kJ/mol or more, since exact exchange favours it. Other singlet molecules are restricted and untested. r²SCAN has no exact exchange, and usually puts barriers too low. Spin–orbit coupling is left out, but for the levels of free O, OH and halogen atoms, which are from separate first-order PBE0 runs in our DFT code.", "CCSD(T)": "On restricted Hartree–Fock orbitals with a frozen core, in def2-TZVPP, plus MP2's change on going to def2-QZVPP. It isn't extrapolated to a complete basis. Transition metals' outer s and p shells, and the d shells of Ga to Br and In to I, are correlated in these valence bases with no counterpoise correction, which overbinds their saddles and complexes (by up to 26 kJ/mol, or 39%, in a few tests in MP2).", "thermal_terms": "Ideal gases at 1 bar, of rigid rotors with unscaled harmonic vibrations, each in one conformer. The entropy of modes under about 100 cm⁻¹ is damped by Grimme's formula. All the methods share these terms.", "rates": "Transition-state theory from the free reactants over each saddle, with Eckart's tunnelling. That is in series with their meeting, as hard spheres 5 Å across, and with the products' parting, by detailed balance with such a meeting (or for a single product, with its falling apart at kT/h). They're forward rates, in the limit of high pressure, with any complex in a steady state. An error of 10 kJ/mol changes one eightfold at 300 °C. The shared entropies' error can be tenfold too, and isn't in the spread."}, "known_errors": ["Against measurements on small molecules, ωB97M-V missed three of our five marks. Its reaction enthalpies are off by 7 kJ/mol on average (8%) in 27 cases with no transition metal, which passed, and by 20 (24%) in 14 with one, which missed. Its 16 rates of abstraction are off threefold on average, which passed. Its 12 other rates are off twentyfold, and their changes between like cases by 106%, which missed. The worst are its only two of transition metals: Ti(NMe2)4 with NH3 is ten million times too slow, for no known reason, and Fe(CO)4 with H2, which changes spin, 20,000 times too fast. Its 20 activation energies are off by 7 kJ/mol (42%), which missed. In that order CCSD(T), which lacks that Ti case, is off by 6%, 16%, elevenfold, eightfold and 21%. Four more cases have no calculated rate. Nearly all the rates are of silanes and germanes, and none is of Mo, W, Ru, Rh or Ir, nor of an exchange between centres, a silylation, an addition to an oxo or a transfer of O.", "In 47 random cases with a rate, most of them small, a separate search from other random starts gave one over ten times higher in 1 (2%), by 300,000 times, and over ten times lower in 2.", "DFT refines only the potential's lowest saddle for a stage, unless that fails. "], "molecules": {"Ta(CH3)2(OH)Cl2": {"spin": "singlet", "reacting_bonds": ["Ta–C 2.15 Å, order 1.09"], "charges_e": ["Ta +0.70"], "dipole_D": 4.22, "symmetry_number": 1}, "H2O": {"spin": "singlet", "reacting_bonds": ["H–O 0.96 Å, order 1.00"], "dipole_D": 2.05, "symmetry_number": 2}, "Ta(CH3)(OH)2Cl2": {"spin": "singlet", "reacting_bonds": ["Ta–O 1.89 Å, order 1.21"], "charges_e": ["Ta +0.73"], "dipole_D": 1.48, "symmetry_number": 1}, "CH4": {"spin": "singlet", "reacting_bonds": ["H–C 1.10 Å, order 1.00"], "dipole_D": 0.0, "symmetry_number": 12}}, "reaction_enthalpy_at_298_K_kJ_mol": {"ωB97M-V": -147.1, "PW6B95-D3(BJ)": -148.6, "PBE0-D3(BJ)": -142.3, "r²SCAN-D4": -155.2, "CCSD(T)": -144.4, "range": "12.9 kJ/mol, 9% of their mean size", "signs": "agree"}, "of_which_zero_point_kJ_mol": 3.8, "reaction_entropy_at_298_K_J_mol_K": -17.6, "ωB97M-V_reaction_free_energy_at_1_bar_kJ_mol": {"100 °C": -140.8, "200 °C": -139.1, "300 °C": -137.5, "400 °C": -135.7}, "paths": [{"whole_spin": "singlet", "tries": 176, "path": "The lowest found. A lower one may exist.", "stages": [{"saddle_between": "the reactants' complex and the products' complex, by descents on the potential, whose saddle is like this one", "imaginary_mode_cm-1": "1316i", "enthalpy_over_the_free_reactants_at_298_K_kJ_mol": {"ωB97M-V": 28.1, "PW6B95-D3(BJ)": 32.6, "PBE0-D3(BJ)": 25.4, "r²SCAN-D4": 15.0, "CCSD(T)": 30.9, "range": "17.6 kJ/mol, 67% of their mean size", "signs": "agree"}, "of_which_zero_point_kJ_mol": 0.2, "entropy_at_298_K_J_mol_K": -161.4, "parting": ["Ta–C 2.40 Å, order 0.63", "H–O 1.21 Å, order 0.48"], "forming": ["Ta–O 2.17 Å, order 0.58", "H–C 1.42 Å, order 0.39"], "other_bonds_between_the_two": ["Ta–H 2.06 Å, order 0.14"], "charge_on_the_first_reactants_atoms_e": 0.0, "structure_Å": "Ta 0.00 0.00 0.00; C -1.65 0.76 1.58; H -2.29 0.07 0.99; H -1.62 0.38 2.61; H -2.17 1.73 1.54; C 2.02 0.04 -0.70; H 2.72 0.11 0.15; H 2.18 0.91 -1.36; H 2.24 -0.88 -1.27; Cl 0.37 -1.65 1.57; Cl -0.85 1.79 -1.31; O -0.74 -1.15 -1.27; H -1.17 -1.10 -2.13; O 0.78 1.60 1.23; H -0.38 1.39 1.48; H 0.94 2.45 0.79"}], "lowest_complexes_found": [{"what": "the reactants' complex", "enthalpy_over_the_free_reactants_at_298_K_kJ_mol": {"ωB97M-V": -35.5, "PW6B95-D3(BJ)": -25.7, "PBE0-D3(BJ)": -23.7, "r²SCAN-D4": -25.4, "range": "11.8 kJ/mol, 43% of their mean size", "signs": "agree"}, "entropy_at_298_K_J_mol_K": -144.6, "parting": ["Ta–C 2.18 Å, order 1.06", "H–O 0.97 Å, order 0.94"], "forming": ["Ta–O 2.36 Å, order 0.37", "H–C 3.06 Å, order 0.00"], "charge_on_the_first_reactants_atoms_e": -0.18}]}], "rates": {"°C": [100, 200, 300, 400], "log10_rate_constant_cm3_per_molecule_and_s": {"ωB97M-V": [-18.2, -17.4, -16.8, -16.3], "PW6B95-D3(BJ)": [-18.9, -17.9, -17.2, -16.6], "PBE0-D3(BJ)": [-17.9, -17.1, -16.5, -16.1], "r²SCAN-D4": [-16.5, -16.0, -15.6, -15.3], "CCSD(T)": [-18.6, -17.7, -17.0, -16.5], "range": [2.4, 1.9, 1.6, 1.3]}, "ωB97M-V_log10_chance_per_collision": [-9.0, -8.2, -7.6, -7.1], "ωB97M-V_limited_at_300_°C_by": "a saddle", "ωB97M-V_tunnelling_factor_at_the_highest_saddle": [3.2, 2.0, 1.6, 1.4]}, "run_times": ["search over shapes, conformers and spins, with the learned potential OrbMol-v2, 4 runs (3 to 13 atoms): 9 to 50 s each on 4 vCPUs (AMD EPYC, Intel Xeon).", "ωB97X-D3(BJ) relaxations and vibrations, and single points in four functionals, in PySCF, 2 runs (11 to 13 atoms): 860 to 1,018 s each on 8 vCPUs (AMD EPYC, Intel Xeon).", "ωB97X-D3(BJ) relaxations and vibrations, and single points in four functionals, in PySCF, 2 runs (3 to 5 atoms): 15 to 18 s each on 4 vCPUs (AMD EPYC).", "search for a reaction's path, with the learned potential OrbMol-v2, 2 runs (16 atoms): 339 to 605 s each on 16 vCPUs (AMD EPYC, Intel Xeon).", "ωB97X-D3(BJ) saddle search and vibrations, and single points in four functionals, in PySCF (16 atoms): 1,022 s on 8 vCPUs (Intel Xeon).", "ωB97X-D3(BJ) relaxation of a complex, its vibrations, and single points in four functionals, in PySCF (16 atoms): 1,286 s on 8 vCPUs (Intel Xeon).", "CCSD(T) in a triple-zeta basis, and MP2 in that and a quadruple-zeta one, in PySCF (16 atoms): 2,984 s on 32 vCPUs (Intel Xeon).", "CCSD(T) in a triple-zeta basis, and MP2 in that and a quadruple-zeta one, in PySCF, 2 runs (11 to 13 atoms): 1,713 to 1,741 s each on 16 vCPUs (Intel Xeon).", "CCSD(T) in a triple-zeta basis, and MP2 in that and a quadruple-zeta one, in PySCF, 2 runs (3 to 5 atoms): 5 to 7 s each on 4 vCPUs (AMD EPYC)."]}